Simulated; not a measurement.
{"formula": "LaCm3(PO4)4", "space_group": "Cm", "property": "orbital make-up of the electronic states", "method": {"name": "r²SCAN, with Löwdin's projections of the states", "program": "our DFT code", "known_error": "In our tests on 61 crystals, our DFT code and VASP agreed within 0.05 eV on a centre and 1 point on a share nine times in ten, but another choice of orbitals often changes a share by 10 to 60% of itself, and typically moves a centre by 0.1 eV, or by 0.3 for an early metal's d and 0.7 for a metal's p."}, "notes": ["Our DFT code projects the states on free atoms' orbitals, made orthogonal by Löwdin's method, and our own script averages over energy, so counts and shares are approximate.", "A shell's centre is the mean energy of the middle 80% of its filled states, over all its element's atoms, and its marks are the means around their 10% and 90% points. Its count includes its share of the bonds, so a formally empty shell has one too.", "What a shell has below the lowest energy that is counted, as in the 2s bands of N, O and F, is left out, so its count can be short.", "Energies are from the valence-band top, and states are counted down to −12 eV. A shell may have gaps between its marks, so its centre is a mean and needn't be a level. Weight in a distant band can pull a mark far out, and the centre too.", "In reality the 5f states of Cm are much changed by spin–orbit coupling and by correlation, which are left out, so their figures are only a rough guide.", "The shares of the highest filled and the lowest empty state are means over any states that are degenerate with them. Those within 0.3 eV can differ, since a flatter band nearby can outweigh that state.", "The rest of the states lies in shells that aren't named, such as most elements' outer s, or in no orbital, as between the atoms. Most metals' empty p shells aren't projected on, so their neighbours' counts and shares take in part of that weight.", "The d shells of La and Cm are wide enough to take in part of the neighbours' states, so their weight in the filled states can be too high.", "The f shell of La is empty in the free atom, so its count is mixed in from other states, and its weight in the filled states depends much on the projection.", "r²SCAN puts the empty f levels of La too low, so their share of the lowest empty states can be too high.", "The remaining notes are on the crystal's structure and ground state.", "Nearly all the compounds of Cm from which the hull is built are copies of like elements' compounds, so a missing competing phase is likelier than usual.", "The gap in r²SCAN is typically 20 to 30% too narrow, by our tests.", "With spin–orbit coupling a gap in r²SCAN is usually too narrow, so it needn't be nearer the real one than the gap without.", "r²SCAN can choose the wrong magnetic order, or give one to a crystal that really has none."], "caution": "The crystal's structure or ground state is in some doubt; see the notes after the results.", "values": {"filled_shells": {"La 5d": {"electrons_per_atom": 1.1, "centre_eV": -3.72, "lower_mark_eV": -6.5, "upper_mark_eV": -1.5}, "La 4f": {"electrons_per_atom": 0.2, "centre_eV": -2.53, "lower_mark_eV": -5.7, "upper_mark_eV": -0.7}, "Cm 6d": {"electrons_per_atom": 1.1, "centre_eV": -3.74, "lower_mark_eV": -6.6, "upper_mark_eV": -1.3}, "Cm 5f": {"electrons_per_atom": 7.1, "centre_eV": -0.48, "lower_mark_eV": -1.8, "upper_mark_eV": -0.1}, "P 3p": {"electrons_per_atom": 1.0, "centre_eV": -5.41, "lower_mark_eV": -5.9, "upper_mark_eV": -3.6}, "O 2p": {"electrons_per_atom": 4.9, "centre_eV": -3.0, "lower_mark_eV": -6.1, "upper_mark_eV": -0.9}}, "shares_within_0.3_eV_of_the_valence_band_top_percent": {"Cm 5f": 72, "O 2p": 26, "Cm 6d": 1, "the rest": 1}, "shares_within_0.3_eV_of_the_conduction_band_bottom_percent": {"Cm 5f": 95, "O 2p": 1, "La 4f": 1, "Cm 6d": 1, "the rest": 1}, "shares_of_the_highest_filled_state_percent": {"Cm 5f": 67, "O 2p": 31, "Cm 6d": 1, "the rest": 1}, "shares_of_the_lowest_empty_state_percent": {"Cm 5f": 93, "La 4f": 3, "La 5d": 1, "Cm 6d": 1, "O 2p": 1, "the rest": 2}, "other_spins_edge_below_the_valence_band_top_eV": 0.01, "other_spins_edge_above_the_conduction_band_bottom_eV": 0.19, "top_and_bottom_have_opposite_spins": false}, "structure": {"cell": {"a": 9.462, "b": 7.115, "c": 9.461, "beta": 97.54}, "sites": [["La", "2a", -0.0003, 0, 0.0006], ["Cm", "2a", 0.1243, 0, 0.6247], ["Cm", "2a", 0.4995, 0, 0.501], ["Cm", "2a", 0.6249, 0, 0.1268], ["P", "2a", 0.252, 0, 0.2526], ["P", "2a", 0.376, 0, 0.8733], ["P", "2a", 0.7472, 0, 0.7489], ["P", "2a", 0.8731, 0, 0.3782], ["O", "2a", 0.2144, 0, 0.8817], ["O", "2a", 0.2421, 0, 0.4143], ["O", "2a", 0.3846, 0, 0.7116], ["O", "2a", 0.414, 0, 0.2431], ["O", "2a", 0.7113, 0, 0.3867], ["O", "2a", 0.7368, 0, 0.9106], ["O", "2a", 0.8816, 0, 0.2164], ["O", "2a", 0.9085, 0, 0.7381], ["O", "4b", 0.1709, 0.3286, 0.6729], ["O", "4b", 0.1769, 0.1722, 0.1771], ["O", "4b", 0.4503, 0.3291, 0.4538], ["O", "4b", 0.4521, 0.1696, 0.951]], "relaxed_in": "r²SCAN", "starting_structure": "a guess, made by putting other elements into another crystal's structure, with its cell estimated from like compounds, by learned potentials and a fit to DFT's volumes"}, "ground_state": {"method": "r²SCAN", "program": "our DFT code", "energy_above_hull_meV_per_atom": 20, "magnetic_order": "ferrimagnetic", "kind_of_order_is_decided_in_this_method": false}, "notes_on_the_results": {"notes": ["The remaining notes are on the crystal's structure and ground state.", "The magnetic order is undecided, since the lowest states are too close to rank with confidence."]}, "run_times": {"this_property": ["Our DFT code, r²SCAN single point with density of states (24 atoms, 75 k-points, 600-point k-mesh for the density of states, spin-polarised): 4.5 min on 16 vCPUs (Intel Xeon)."]}}